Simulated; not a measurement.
{"series": "added F, on bare GaN(10-10)", "what_changes": "the coverage", "about": "These values are gathered from the members' own records, and the series may have further members that aren't given here. A pair of members is compared in the methods that have both. The methods disagree on it if two put it in opposite orders, each by more than any stated margin, and it's otherwise too close to tell if one is within that margin. Signs are counted likewise. A percentage is null where the mean size is within the margin. Agreement between methods doesn't show that they're right.", "quantities": [{"quantity": "the mean energy of 1/2 F₂(g) → F(surface), in eV", "methods_and_checks": ["r²SCAN+rVV10, on the lowest structures that a search on learned potentials and DFT's relaxations found. A mean or a change counts from the starting surface. RPBE, rev-vdW-DF2 and HSE06 are single points on the r²SCAN+rVV10 structures and lattice, and of those only rev-vdW-DF2 has dispersion. The cell keeps the untreated lattice, so a modified layer can be strained. Energies have no zero-point, thermal or spin–orbit terms, and none is a barrier. These values haven't been checked against measurements."], "members": [{"member": "2.0 per nm², or 1/3 for each (1×1) cell of the unreconstructed face", "note": "The added atoms lie on the surface, and break none of its back bonds.", "r²SCAN+rVV10": -3.2, "RPBE": -2.65, "rev-vdW-DF2": -2.79, "HSE06": -3.0}, {"member": "4.1 per nm², or 2/3 for each (1×1) cell of the unreconstructed face", "note": "Back bonds broken in the cell: 6. Added atoms that lie beneath a neighbour: 0. New bonds among the surface's own atoms: 1 Ga–N and 1 N–N. At least one group is held only by a long bond or hydrogen bond, which the counts of bonds, here and in the removals, can leave out. DFT also reached a lower structure, which doesn't count, as N₂ had come off it. The lowest that doesn't count lies 0.44 eV a cell below this one (3% of the first reaction's size). Formed, and still on the surface: 1 N₂.", "r²SCAN+rVV10": -3.4, "RPBE": -3.14, "rev-vdW-DF2": -3.26, "HSE06": -3.28}, {"member": "6.1 per nm², or 1 for each (1×1) cell of the unreconstructed face", "note": "Back bonds broken in the cell: 11. Added atoms that lie beneath a neighbour: 1. Atoms other than H, N, O, S and halogens that lie over 1.2 Å from the starting places that they best match: 1 Ga (up to 4.1 Å; 1 lifted by over 1.5 Å, and at most 2.5). New bonds among the surface's own atoms: 2 N–N and 1 Ga–N. Formed, and still on the surface: 1 N₃.", "r²SCAN+rVV10": -3.41, "RPBE": -3.15, "rev-vdW-DF2": -3.28, "HSE06": -3.3}, {"member": "8.1 per nm², or 4/3 for each (1×1) cell of the unreconstructed face", "note": "Back bonds broken in the cell: 11. Added atoms that lie beneath a neighbour: 0. Atoms other than H, N, O, S and halogens that lie over 1.2 Å from the starting places that they best match: 1 Ga (up to 3.2 Å; 1 lifted by over 1.5 Å, and at most 1.8). New bonds among the surface's own atoms: 2 N–N and 1 Ga–N. Formed, and still on the surface: 1 N₃.", "r²SCAN+rVV10": -3.59, "RPBE": -3.21, "rev-vdW-DF2": -3.36, "HSE06": -3.44}, {"member": "12.2 per nm², or 2 for each (1×1) cell of the unreconstructed face", "note": "Back bonds broken in the cell: 14. Added atoms that lie beneath a neighbour: 0. Atoms other than H, N, O, S and halogens that lie over 1.2 Å from the starting places that they best match: 3 Ga (up to 4.1 Å; 3 lifted by over 1.5 Å, and at most 2.2). New bonds among the surface's own atoms: 3 N–N and 3 Ga–N. Formed, and still on the surface: 1 N₃.", "r²SCAN+rVV10": -3.46, "RPBE": -3.07, "rev-vdW-DF2": -3.25, "HSE06": -3.32}, {"member": "18.3 per nm², or 3 for each (1×1) cell of the unreconstructed face", "note": "Back bonds broken in the cell: 21. Added atoms that lie beneath a neighbour: 3. Atoms other than H, N, O, S and halogens that lie over 1.2 Å from the starting places that they best match: 4 Ga (up to 4.3 Å; 3 lifted by over 1.5 Å, and at most 2.2). New bonds among the surface's own atoms: 5 N–N and 2 Ga–N. Formed, and still on the surface: 1 N₃ and 1 N₄.", "r²SCAN+rVV10": -3.33, "RPBE": -2.84, "rev-vdW-DF2": -3.09, "HSE06": -3.14}], "agreement": {"margin": 0.03, "all methods": {"on_each_member's_sign": {"agree": 6, "disagree": 0}, "on_each_pair's_order": {"agree": 12, "disagree": 2, "too_close_to_tell": 1}}, "RPBE against r²SCAN+rVV10": {"on_each_member's_sign": {"agree": 6, "disagree": 0}, "on_each_pair's_order": {"agree": 12, "disagree": 2, "too_close_to_tell": 1}, "mean_difference": 0.388, "mean_absolute_difference_as_percent_of_the_mean_size": 11.4, "mean_absolute_difference_in_changes_between_members_as_percent_of_their_mean_size": 91.5}, "rev-vdW-DF2 against r²SCAN+rVV10": {"on_each_member's_sign": {"agree": 6, "disagree": 0}, "on_each_pair's_order": {"agree": 12, "disagree": 0, "too_close_to_tell": 3}, "mean_difference": 0.227, "mean_absolute_difference_as_percent_of_the_mean_size": 6.7, "mean_absolute_difference_in_changes_between_members_as_percent_of_their_mean_size": 73.2}, "HSE06 against r²SCAN+rVV10": {"on_each_member's_sign": {"agree": 6, "disagree": 0}, "on_each_pair's_order": {"agree": 13, "disagree": 0, "too_close_to_tell": 2}, "mean_difference": 0.152, "mean_absolute_difference_as_percent_of_the_mean_size": 4.5, "mean_absolute_difference_in_changes_between_members_as_percent_of_their_mean_size": 28.5}}}, {"quantity": "the rise of the vacuum level over the slab's inside, in eV", "methods_and_checks": [{"for": ["2.0 per nm², or 1/3 for each (1×1) cell of the unreconstructed face"], "about": "r²SCAN+rVV10, on the lowest structures that a search on learned potentials and DFT's relaxations found. A mean or a change counts from the starting surface. RPBE, rev-vdW-DF2 and HSE06 are single points on the r²SCAN+rVV10 structures and lattice, and of those only rev-vdW-DF2 has dispersion. The cell keeps the untreated lattice, so a modified layer can be strained. Energies have no zero-point, thermal or spin–orbit terms, and none is a barrier. These values haven't been checked against measurements."}, {"for": ["4.1 per nm², or 2/3 for each (1×1) cell of the unreconstructed face", "6.1 per nm², or 1 for each (1×1) cell of the unreconstructed face", "8.1 per nm², or 4/3 for each (1×1) cell of the unreconstructed face", "12.2 per nm², or 2 for each (1×1) cell of the unreconstructed face", "18.3 per nm², or 3 for each (1×1) cell of the unreconstructed face"], "about": "r²SCAN+rVV10, on the lowest structures that a search on learned potentials and DFT's relaxations found. A mean or a change counts from the starting surface. RPBE, rev-vdW-DF2 and HSE06 are single points on the r²SCAN+rVV10 structures and lattice, and of those only rev-vdW-DF2 has dispersion. The cell keeps the untreated lattice, so a modified layer can be strained. Energies have no zero-point, thermal or spin–orbit terms, and none is a barrier. These values haven't been checked against measurements. A rebuilt layer's shift of levels depends on the structure that its search ended in, which all the methods share. In 76 such layers a second search moved it by a mean 22% (0.24 eV) in r²SCAN+rVV10, and by up to 2 eV, with a change of sign. It moved 78 plain overlayers' shifts by a mean 4%, and seven of those by 0.05 to 0.5 eV."}], "members": [{"member": "2.0 per nm², or 1/3 for each (1×1) cell of the unreconstructed face", "r²SCAN+rVV10": 1.11, "RPBE": 1.18, "rev-vdW-DF2": 1.16, "HSE06": 1.15}, {"member": "4.1 per nm², or 2/3 for each (1×1) cell of the unreconstructed face", "r²SCAN+rVV10": 0.92, "RPBE": 0.89, "rev-vdW-DF2": 0.8, "HSE06": 1.05}, {"member": "6.1 per nm², or 1 for each (1×1) cell of the unreconstructed face", "r²SCAN+rVV10": 1.42, "RPBE": 1.37, "rev-vdW-DF2": 1.26, "HSE06": 1.58}, {"member": "8.1 per nm², or 4/3 for each (1×1) cell of the unreconstructed face", "r²SCAN+rVV10": 1.76, "RPBE": 1.74, "rev-vdW-DF2": 1.67, "HSE06": 1.96}, {"member": "12.2 per nm², or 2 for each (1×1) cell of the unreconstructed face", "r²SCAN+rVV10": 2.01, "RPBE": 2.0, "rev-vdW-DF2": 1.91, "HSE06": 2.21}, {"member": "18.3 per nm², or 3 for each (1×1) cell of the unreconstructed face", "r²SCAN+rVV10": 2.71, "RPBE": 2.72, "rev-vdW-DF2": 2.6, "HSE06": 2.92}], "agreement": {"margin": 0.03, "all methods": {"on_each_member's_sign": {"agree": 6, "disagree": 0}, "on_each_pair's_order": {"agree": 15, "disagree": 0}}, "RPBE against r²SCAN+rVV10": {"on_each_member's_sign": {"agree": 6, "disagree": 0}, "on_each_pair's_order": {"agree": 15, "disagree": 0}, "mean_difference": -0.005, "mean_absolute_difference_as_percent_of_the_mean_size": 1.9, "mean_absolute_difference_in_changes_between_members_as_percent_of_their_mean_size": 6.1}, "rev-vdW-DF2 against r²SCAN+rVV10": {"on_each_member's_sign": {"agree": 6, "disagree": 0}, "on_each_pair's_order": {"agree": 15, "disagree": 0}, "mean_difference": -0.0883, "mean_absolute_difference_as_percent_of_the_mean_size": 6.3, "mean_absolute_difference_in_changes_between_members_as_percent_of_their_mean_size": 9.6}, "HSE06 against r²SCAN+rVV10": {"on_each_member's_sign": {"agree": 6, "disagree": 0}, "on_each_pair's_order": {"agree": 15, "disagree": 0}, "mean_difference": 0.157, "mean_absolute_difference_as_percent_of_the_mean_size": 9.5, "mean_absolute_difference_in_changes_between_members_as_percent_of_their_mean_size": 9.2}}}, {"quantity": "the energy to take off GaF₃(g), in eV", "methods_and_checks": ["r²SCAN+rVV10. Each value is one local removal from the lowest structure that a search found, with ligands from within 5 Å. What stays behind was only relaxed, so a value is an upper bound, and can jump by several eV between members with the atom that was within reach and how well its hole heals. All the methods share those structures, so their agreement doesn't make such a jump a trend in etching. None has been checked against a measurement. RPBE, rev-vdW-DF2 and HSE06 are single points on the r²SCAN+rVV10 structures and lattice, and of those only rev-vdW-DF2 has dispersion. The cell keeps the untreated lattice, so a modified layer can be strained. Energies have no zero-point, thermal or spin–orbit terms, and none is a barrier."], "members": [{"member": "6.1 per nm², or 1 for each (1×1) cell of the unreconstructed face", "note": "Bonds cut: 1 Ga–N and 4 Ga–F. It had none of its 3 ligands, and took 3 from other atoms. With the rest in its lowest known form it would be 4.42 eV in r²SCAN+rVV10.", "r²SCAN+rVV10": 5.16, "RPBE": 3.61, "rev-vdW-DF2": 4.7, "HSE06": 4.55}, {"member": "8.1 per nm², or 4/3 for each (1×1) cell of the unreconstructed face", "note": "Bonds cut: 3 Ga–N and 4 Ga–F. It had 1 of its 3 ligands, and took 2 from other atoms.", "r²SCAN+rVV10": 5.57, "RPBE": 3.63, "rev-vdW-DF2": 4.79, "HSE06": 4.7}, {"member": "12.2 per nm², or 2 for each (1×1) cell of the unreconstructed face", "note": "Bonds cut: 1 Ga–N and 3 Ga–F. It had 3 of its 3 ligands already.", "r²SCAN+rVV10": 3.41, "RPBE": 1.76, "rev-vdW-DF2": 2.79, "HSE06": 2.62}, {"member": "18.3 per nm², or 3 for each (1×1) cell of the unreconstructed face", "note": "Bonds cut: 1 Ga–N and 2 Ga–F. It had 3 of its 3 ligands already.", "r²SCAN+rVV10": 3.12, "RPBE": 1.24, "rev-vdW-DF2": 2.45, "HSE06": 2.26}], "agreement": {"margin": 0.03, "all methods": {"on_each_member's_sign": {"agree": 4, "disagree": 0}, "on_each_pair's_order": {"agree": 5, "disagree": 0, "too_close_to_tell": 1}}, "RPBE against r²SCAN+rVV10": {"on_each_member's_sign": {"agree": 4, "disagree": 0}, "on_each_pair's_order": {"agree": 5, "disagree": 0, "too_close_to_tell": 1}, "mean_difference": -1.76, "mean_absolute_difference_as_percent_of_the_mean_size": 40.7, "mean_absolute_difference_in_changes_between_members_as_percent_of_their_mean_size": 15.4}, "rev-vdW-DF2 against r²SCAN+rVV10": {"on_each_member's_sign": {"agree": 4, "disagree": 0}, "on_each_pair's_order": {"agree": 6, "disagree": 0}, "mean_difference": -0.633, "mean_absolute_difference_as_percent_of_the_mean_size": 14.7, "mean_absolute_difference_in_changes_between_members_as_percent_of_their_mean_size": 11.1}, "HSE06 against r²SCAN+rVV10": {"on_each_member's_sign": {"agree": 4, "disagree": 0}, "on_each_pair's_order": {"agree": 6, "disagree": 0}, "mean_difference": -0.783, "mean_absolute_difference_as_percent_of_the_mean_size": 18.1, "mean_absolute_difference_in_changes_between_members_as_percent_of_their_mean_size": 9.3}}}]}